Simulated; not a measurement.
{"material": "Fdd2 Au₂O₃(100) on Fm-3m CdF₂(111)", "family": "junctions of semiconductors and insulators", "design": {"substrate": "CdF2", "film": "Au2O3", "fit": 1}, "method": "One abrupt interface between two stoichiometric slabs in vacuum, at 0 K, with the film strained to the substrate. Indices are on the axes of each space group's standard setting. Each crystal was relaxed beforehand in r²SCAN+rVV10 in VASP. The learned potential PET-MAD ranked its faces and endings, and with D3 chose the arrangement, and but for magnetic metals and some other magnets set the film's thinning and inner displacements and each slab's far face, which DFT holds as they are. r²SCAN+rVV10 in our DFT code (PAW, 480 eV, dipole correction) relaxed up to 6 Å on each side of the interface, and the same atoms of each slab alone, for up to three pairs of endings. The values are those of the pair with the highest work of separation less the cost of its two cuts, which is the potential's less what the bare slabs gain in DFT. Band edges are those of the unstrained bulk crystals in HSE06, plus any spin–orbit shift from r²SCAN in VASP, lined up by the atoms' potentials in each slab's middle, and followed to the interface along any field there.", "check_against_measurements": {"summary": "The valence offsets were compared with published measurements on 103 pairs, whatever face was measured, and the conduction offsets on 40, many of them derived from measured gaps. They were 0.91 and 0.93 eV off (root mean square). Half of the valence offsets were within 0.38 eV, but 19 missed by over 1 eV, and the worst by 3.9 eV. Sorted afterwards, those with a face that is said to be made neutral by a partly filled plane, or with a warning of a field, did no better than predicting no change, and those with a gap of over 6 eV were about 1.2 eV off. The work and the dipole are unchecked. About a fifth of the library was added after this comparison: most of its magnets, ordered alloys and semimetals, every crystal of over 24 atoms, and those with Pr, Nd or a noble gas.", "properties": {"valence offset": {"bar": "missed, with a mean error in a change of 0.92 eV, against a bar of 0.35 and 1.76 for predicting no change", "least_change_taken_as_resolved": "0.95 eV"}, "conduction offset": {"bar": "missed, with a mean error in a change of 0.70 eV, against a bar of 0.35 and 1.42 for predicting no change", "least_change_taken_as_resolved": "0.95 eV"}}}, "known_limit": "Our DFT code often warns that a k-mesh, which is shifted off Γ, lacks the crystal's symmetry. For 107 bulk crystals with that warning, the HSE06 gaps were within 0.1 eV of VASP's. Its effect on the slabs is untested.", "warnings": ["Nothing tests how far the two crystals would react in time, or whether this interface could be grown. Other faces, endings or oxygen contents can give very different values."], "caution": "Some of these results are doubtful; see the notes after them.", "substrate": {"formula": "CdF2", "space_group": "Fm-3m", "lattice_lengths_A": [5.378, 5.378, 5.378], "face": "(111)", "cells_in_the_ending": 1, "outer_planes_before_relaxing": "F, Cd at 0.8 Å, F at 1.6 Å", "on_the_relaxed_bare_face": "each element's outermost atom lies at a depth of 0.0 Å for F and 0.8 Å for Cd", "hse06_gap_eV": 5.22, "r2scan_rvv10_gap_without_spin_orbit_coupling_eV": 3.74, "spin_orbit_coupling_included": true, "bare_ionisation_energy_eV": 9.6, "bare_electron_affinity_eV": 4.37}, "film": {"formula": "Au2O3", "space_group": "Fdd2", "lattice_lengths_A": [10.542, 12.862, 3.847], "face": "(100)", "cells_in_the_ending": 1, "outer_planes_before_relaxing": "Au, O₂ at 1.1 Å, O at 1.4 Å, Au₂ at 2.6 Å (the cut goes through a plane of Au₂, and leaves it partly filled, with Au)", "on_the_relaxed_bare_face": "each element's outermost atom lies at a depth of 0.0 Å for Au and 0.1 Å for O", "note": "The lattice lengths are the unstrained crystal's, and the bare levels the strained film's.", "hse06_gap_eV": 2.5, "r2scan_rvv10_gap_without_spin_orbit_coupling_eV": 1.28, "spin_orbit_coupling_included": true, "bare_ionisation_energy_eV": 7.68, "bare_electron_affinity_eV": 5.18}, "fit": "2 cells of Au₂O₃(100) on 4 of CdF₂(111), with [001] along [10-1], in 50.1 Å² and 162 atoms; the film is strained by +2.4% and −1.1% in the plane and −0.4% along its normal", "values": {"valence_offset_eV": 2.12, "conduction_offset_eV": -0.6, "work_of_separation_J_per_m2": 0.57, "shortest_distance_across_A": 2.03, "interface_dipole_eV": 0.21, "alignment": "straddling (type I), with the lower conduction edge in Au₂O₃ and the higher valence edge in Au₂O₃"}, "standard_errors": {}, "definitions": {"valence_offset_eV": "The film's valence edge less the substrate's.", "conduction_offset_eV": "The film's conduction edge less the substrate's.", "work_of_separation_J_per_m2": "The energy to part the interface into two relaxed slabs, with the film still strained.", "shortest_distance_across_A": "The shortest distance between an atom of the substrate and one of the film.", "interface_dipole_eV": "How far joining raises the film's levels against the substrate's, from where a common vacuum level puts them."}, "search": ["the learned potential PET-MAD, with D3's dispersion, relaxed 32 placings, and has a work of separation of 0.59 J/m² for this one", "CdF₂ ends, before relaxing and in one cell of its face, in F, Cd at 0.8 Å, F at 1.6 Å", "Au₂O₃ ends, before relaxing and in one cell of its face, in Au, O₂ at 1.1 Å, O at 1.4 Å, Au₂ at 2.6 Å (the cut goes through a plane of Au₂, and leaves it partly filled, with Au)"], "other_endings": [], "bonding": "shortest distance across 2.03 Å (Au–F, the film's atom first); contacts within 1.17 times their covalent radii and 0.7 Å of both atoms' shortest: Au–F 4.0 per nm² at 2.03–2.09 Å, O–Cd 2.0 per nm² at 2.37 Å", "structure": {"cell_A": [[3.803, 0.0, 0.0], [0.0, 13.174, 0.0], [0.0, 0.0, 56.0]], "symbols": "F Cd F F Cd F F Cd F F Cd F F Cd F F Cd F F Cd F F Cd F F Cd F F Cd F F Cd F F Cd F F Cd F F Cd F F Cd F F Cd F F Cd F F Cd F F Cd F F Cd F F Cd F F Cd F F Cd F F Cd F Au O O O Au Au O O O Au Au O O O Au Au O O O Au Au O O O Au Au O O O Au Au O O O Au Au O O O Au Au O O O Au Au O O O Au Au O O O Au Au O O O Au Au O O O Au Au O O O Au Au O O O Au Au O O O Au Au O O O Au Au O O O Au", "substrate_atoms": 72, "positions_from_the_learned_potential_A": [[0.0, 0.0, 7.54], [1.91, 1.1, 8.32], [0.0, 2.2, 9.11], [1.9, 1.1, 10.66], [0.0, 2.2, 11.42], [3.8, 13.17, 12.2], [0.0, 2.2, 13.74], [0.0, 0.0, 14.52], [1.9, 1.1, 15.29], [0.0, 0.0, 16.85], [1.9, 1.1, 17.62], [0.0, 2.2, 18.4], [1.93, 1.15, 19.97], [0.03, 2.23, 20.77], [0.04, 0.04, 21.4], [0.12, 2.12, 23.32], [0.11, 13.09, 23.63], [2.14, 0.84, 24.78], [1.9, 3.3, 7.54], [0.0, 4.39, 8.32], [1.9, 5.49, 9.11], [0.0, 4.39, 10.66], [1.9, 5.49, 11.42], [1.9, 3.29, 12.2], [1.9, 5.49, 13.74], [1.9, 3.29, 14.52], [3.8, 4.39, 15.29], [1.9, 3.29, 16.85], [0.0, 4.39, 17.62], [1.9, 5.49, 18.4], [0.01, 4.35, 19.97], [1.9, 5.44, 20.68], [1.95, 3.28, 21.68], [1.85, 5.56, 23.02], [1.88, 3.4, 24.16], [3.74, 4.51, 24.56], [0.0, 6.59, 7.54], [1.91, 7.69, 8.32], [0.0, 8.78, 9.11], [1.9, 7.69, 10.66], [0.0, 8.78, 11.42], [3.8, 6.59, 12.2], [0.0, 8.78, 13.74], [0.0, 6.59, 14.52], [1.9, 7.69, 15.29], [0.0, 6.59, 16.85], [1.9, 7.69, 17.62], [0.0, 8.78, 18.4], [1.88, 7.7, 19.97], [3.77, 8.78, 20.71], [3.79, 6.55, 21.4], [3.64, 8.65, 23.09], [3.74, 6.51, 23.65], [1.53, 7.77, 24.77], [1.9, 9.88, 7.54], [0.0, 10.98, 8.32], [1.9, 12.08, 9.11], [0.0, 10.98, 10.66], [1.9, 12.08, 11.42], [1.9, 9.88, 12.2], [1.9, 12.08, 13.74], [1.9, 9.88, 14.52], [3.8, 10.98, 15.29], [1.9, 9.88, 16.85], [0.0, 10.98, 17.62], [1.9, 12.08, 18.4], [3.79, 10.96, 19.96], [1.91, 12.08, 20.64], [1.84, 9.87, 21.56], [1.99, 12.14, 22.92], [1.97, 9.96, 23.88], [0.1, 10.99, 24.31], [0.73, 9.64, 48.46], [0.94, 7.65, 48.25], [0.55, 11.61, 48.14], [2.63, 9.65, 47.88], [2.28, 7.91, 46.79], [3.09, 11.34, 46.66], [1.8, 6.36, 45.64], [3.52, 8.59, 45.38], [1.75, 10.84, 45.16], [3.18, 5.92, 44.15], [2.27, 9.23, 44.01], [2.75, 7.55, 42.99], [2.54, 11.92, 42.78], [0.85, 9.7, 42.56], [0.35, 8.02, 41.55], [1.3, 11.31, 41.38], [3.71, 6.4, 40.37], [1.59, 8.62, 40.15], [3.71, 10.84, 39.93], [1.3, 5.94, 38.93], [0.35, 9.23, 38.75], [0.85, 7.55, 37.74], [0.64, 11.92, 37.53], [2.75, 9.7, 37.31], [2.25, 8.02, 36.3], [3.21, 11.31, 36.13], [1.8, 6.4, 35.12], [3.49, 8.62, 34.9], [1.81, 10.84, 34.68], [3.21, 5.94, 33.68], [2.25, 9.23, 33.5], [2.75, 7.55, 32.49], [2.54, 11.92, 32.28], [0.85, 9.7, 32.06], [0.35, 8.02, 31.05], [1.34, 11.31, 30.87], [3.7, 6.38, 29.9], [1.58, 8.68, 29.67], [3.79, 10.87, 29.35], [1.23, 5.89, 28.38], [0.38, 9.28, 28.22], [0.62, 7.49, 27.39], [0.55, 12.21, 26.78], [3.12, 9.46, 26.45], [2.84, 7.47, 26.3], [2.63, 3.05, 48.46], [2.84, 1.06, 48.25], [2.45, 5.03, 48.14], [0.73, 3.07, 47.88], [0.38, 1.32, 46.79], [1.19, 4.76, 46.66], [3.7, 12.95, 45.64], [1.62, 2.0, 45.38], [3.65, 4.26, 45.16], [1.28, 12.51, 44.15], [0.36, 2.64, 44.01], [0.85, 0.96, 42.99], [0.64, 5.33, 42.78], [2.75, 3.11, 42.56], [2.25, 1.43, 41.55], [3.21, 4.72, 41.38], [1.8, 12.99, 40.37], [3.49, 2.03, 40.15], [1.81, 4.26, 39.93], [3.21, 12.52, 38.93], [2.25, 2.64, 38.75], [2.75, 0.96, 37.74], [2.54, 5.33, 37.53], [0.85, 3.11, 37.31], [0.35, 1.43, 36.3], [1.3, 4.72, 36.13], [3.71, 12.99, 35.12], [1.59, 2.03, 34.9], [3.71, 4.26, 34.68], [1.3, 12.52, 33.68], [0.35, 2.64, 33.5], [0.85, 0.96, 32.49], [0.64, 5.33, 32.28], [2.75, 3.11, 32.06], [2.27, 1.45, 31.04], [3.21, 4.72, 30.88], [1.88, 12.98, 29.89], [3.54, 2.14, 29.72], [1.89, 4.28, 29.33], [3.27, 12.53, 28.41], [2.44, 2.74, 28.18], [2.97, 1.04, 27.36], [2.38, 5.57, 26.8], [1.32, 2.94, 26.43], [0.8, 0.99, 26.31]], "relaxed_positions_A": [[0.0, 0.0, 7.54], [1.91, 1.1, 8.32], [0.0, 2.2, 9.11], [1.9, 1.1, 10.66], [0.0, 2.2, 11.42], [3.8, 13.17, 12.2], [0.0, 2.2, 13.74], [0.0, 0.0, 14.52], [1.9, 1.1, 15.29], [0.0, 0.0, 16.85], [1.9, 1.1, 17.62], [0.0, 2.2, 18.4], [1.93, 1.14, 19.96], [0.04, 2.23, 20.79], [0.05, 0.02, 21.37], [0.13, 2.14, 23.2], [0.13, 13.12, 23.63], [2.13, 0.94, 24.69], [1.9, 3.3, 7.54], [0.0, 4.39, 8.32], [1.9, 5.49, 9.11], [0.0, 4.39, 10.66], [1.9, 5.49, 11.42], [1.9, 3.29, 12.2], [1.9, 5.49, 13.74], [1.9, 3.29, 14.52], [3.8, 4.39, 15.29], [1.9, 3.29, 16.85], [0.0, 4.39, 17.62], [1.9, 5.49, 18.4], [0.01, 4.34, 19.94], [1.9, 5.44, 20.68], [1.95, 3.29, 21.63], [1.84, 5.54, 22.99], [1.88, 3.37, 24.15], [3.75, 4.47, 24.5], [0.0, 6.59, 7.54], [1.91, 7.69, 8.32], [0.0, 8.78, 9.11], [1.9, 7.69, 10.66], [0.0, 8.78, 11.42], [3.8, 6.59, 12.2], [0.0, 8.78, 13.74], [0.0, 6.59, 14.52], [1.9, 7.69, 15.29], [0.0, 6.59, 16.85], [1.9, 7.69, 17.62], [0.0, 8.78, 18.4], [1.88, 7.71, 19.96], [3.76, 8.8, 20.76], [3.79, 6.54, 21.37], [3.57, 8.61, 23.06], [3.73, 6.48, 23.63], [1.47, 7.74, 24.71], [1.9, 9.88, 7.54], [0.0, 10.98, 8.32], [1.9, 12.08, 9.11], [0.0, 10.98, 10.66], [1.9, 12.08, 11.42], [1.9, 9.88, 12.2], [1.9, 12.08, 13.74], [1.9, 9.88, 14.52], [3.8, 10.98, 15.29], [1.9, 9.88, 16.85], [0.0, 10.98, 17.62], [1.9, 12.08, 18.4], [3.78, 10.95, 19.94], [1.92, 12.06, 20.67], [1.82, 9.89, 21.59], [2.03, 12.17, 22.93], [2.06, 9.96, 24.03], [0.19, 11.0, 24.25], [0.71, 9.63, 48.35], [0.92, 7.65, 48.14], [0.53, 11.61, 48.03], [2.61, 9.65, 47.77], [2.26, 7.91, 46.68], [3.07, 11.34, 46.55], [1.78, 6.35, 45.53], [3.5, 8.58, 45.27], [1.73, 10.84, 45.05], [3.16, 5.91, 44.05], [2.25, 9.22, 43.9], [2.73, 7.55, 42.88], [2.52, 11.91, 42.67], [0.83, 9.69, 42.45], [0.33, 8.01, 41.44], [1.28, 11.31, 41.27], [3.69, 6.4, 40.26], [1.57, 8.61, 40.04], [3.69, 10.84, 39.83], [1.28, 5.93, 38.82], [0.33, 9.23, 38.64], [0.83, 7.55, 37.64], [0.62, 11.91, 37.42], [2.73, 9.69, 37.2], [2.23, 8.01, 36.19], [3.19, 11.31, 36.02], [1.78, 6.4, 35.01], [3.47, 8.61, 34.79], [1.79, 10.84, 34.58], [3.19, 5.93, 33.57], [2.23, 9.23, 33.39], [2.73, 7.55, 32.39], [2.52, 11.91, 32.17], [0.83, 9.69, 31.95], [0.32, 8.02, 30.94], [1.32, 11.3, 30.76], [3.67, 6.38, 29.79], [1.52, 8.68, 29.54], [3.77, 10.87, 29.23], [1.19, 5.88, 28.29], [0.33, 9.27, 28.1], [0.58, 7.48, 27.29], [0.5, 12.23, 26.67], [3.08, 9.43, 26.3], [2.78, 7.46, 26.23], [2.61, 3.04, 48.35], [2.82, 1.06, 48.14], [2.43, 5.02, 48.03], [0.71, 3.06, 47.77], [0.36, 1.32, 46.68], [1.17, 4.75, 46.55], [3.68, 12.94, 45.53], [1.6, 2.0, 45.27], [3.63, 4.25, 45.05], [1.26, 12.5, 44.05], [0.34, 2.63, 43.9], [0.83, 0.96, 42.88], [0.62, 5.33, 42.67], [2.73, 3.1, 42.45], [2.23, 1.43, 41.44], [3.19, 4.72, 41.27], [1.78, 12.98, 40.26], [3.47, 2.03, 40.04], [1.79, 4.25, 39.83], [3.19, 12.52, 38.82], [2.23, 2.64, 38.64], [2.73, 0.96, 37.64], [2.52, 5.33, 37.42], [0.83, 3.1, 37.2], [0.33, 1.43, 36.19], [1.28, 4.72, 36.02], [3.69, 12.98, 35.01], [1.57, 2.03, 34.79], [3.69, 4.25, 34.58], [1.28, 12.52, 33.57], [0.33, 2.64, 33.39], [0.83, 0.96, 32.39], [0.62, 5.33, 32.17], [2.73, 3.1, 31.95], [2.26, 1.43, 30.95], [3.19, 4.72, 30.78], [1.86, 12.97, 29.78], [3.52, 2.11, 29.62], [1.87, 4.28, 29.25], [3.23, 12.53, 28.3], [2.41, 2.73, 28.12], [2.9, 1.03, 27.26], [2.34, 5.55, 26.7], [1.27, 2.97, 26.4], [0.78, 1.02, 26.28]], "largest_force_eV_per_A": 0.073}, "notes_on_the_results": {"warnings": ["Alone, the slab of Au₂O₃ has states deep in its gap, as a face that isn't fully reconstructed does. Its bare levels, the dipole and the work may therefore be far from a real surface's, and so may the line-up where the crystals hardly bond."]}, "run_times": ["structure search with the learned potential PET-MAD and D3 (162 atoms): 710 s on 16 vCPUs (AMD EPYC).", "r²SCAN+rVV10 potentials and edges of a bulk crystal in our DFT code, 2 runs (3 to 10 atoms): 8 to 10 s each on 16 vCPUs (AMD EPYC).", "HSE06 band edges of a bulk crystal in our DFT code, 2 runs (3 to 10 atoms): 5 to 13 s each on 16 vCPUs (AMD EPYC).", "r²SCAN+rVV10 relaxation of a slab in our DFT code, 3 runs (72 to 162 atoms): 81 to 1,123 s each on 16 vCPUs (AMD EPYC, Intel Xeon).", "r²SCAN+rVV10 single point of a slab in our DFT code, 3 runs (72 to 162 atoms): 44 to 225 s each on 16 vCPUs (AMD EPYC)."]}